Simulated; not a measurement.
{"material": "Pm-3m Ca₃BiN(100) on I-42d SiO₂(001)", "family": "junctions of semiconductors and insulators", "design": {"substrate": "SiO2 I-42d", "film": "Ca3BiN", "fit": 1}, "method": "One abrupt interface between two stoichiometric slabs in vacuum, at 0 K, with the film strained to the substrate. Indices are on the axes of each space group's standard setting. Each crystal was relaxed beforehand in r²SCAN+rVV10 in VASP. The learned potential PET-MAD ranked its faces and endings, and with D3 chose the arrangement, and but for magnetic metals and some other magnets set the film's thinning and inner displacements and each slab's far face, which DFT holds as they are. r²SCAN+rVV10 in our DFT code (PAW, 480 eV, dipole correction) relaxed up to 6 Å on each side of the interface, and the same atoms of each slab alone, for up to three pairs of endings. The values are those of the pair with the highest work of separation less the cost of its two cuts, which is the potential's less what the bare slabs gain in DFT. Band edges are those of the unstrained bulk crystals in HSE06, plus any spin–orbit shift, lined up by the atoms' potentials in each slab's middle, and followed to the interface along any field there. The spin–orbit shifts of Ca₃BiN are HSE06's own, on that build. They're how far the whole zone's edges move, against the mean potential, when the coupling is turned on.", "check_against_measurements": {"summary": "The valence offsets were compared with published measurements on 103 pairs, whatever face was measured, and the conduction offsets on 40, many of them derived from measured gaps. They were 0.91 and 0.93 eV off (root mean square). Half of the valence offsets were within 0.38 eV, but 19 missed by over 1 eV, and the worst by 3.9 eV. Sorted afterwards, those with a face that is said to be made neutral by a partly filled plane, or with a warning of a field, did no better than predicting no change, and those with a gap of over 6 eV were about 1.2 eV off. The work and the dipole are unchecked. About a fifth of the library was added after this comparison: most of its magnets, ordered alloys and semimetals, every crystal of over 24 atoms, and those with Pr, Nd or a noble gas.", "properties": {"valence offset": {"bar": "missed, with a mean error in a change of 0.92 eV, against a bar of 0.35 and 1.76 for predicting no change", "least_change_taken_as_resolved": "0.95 eV"}, "conduction offset": {"bar": "missed, with a mean error in a change of 0.70 eV, against a bar of 0.35 and 1.42 for predicting no change", "least_change_taken_as_resolved": "0.95 eV"}}}, "known_limit": "Our DFT code often warns that a k-mesh, which is shifted off Γ, lacks the crystal's symmetry. For 107 bulk crystals with that warning, the HSE06 gaps were within 0.1 eV of VASP's. Its effect on the slabs is untested.", "warnings": ["Nothing tests how far the two crystals would react in time, or whether this interface could be grown. Other faces, endings or oxygen contents can give very different values."], "caution": "Some of these results are doubtful; see the notes after them.", "substrate": {"formula": "SiO2", "space_group": "I-42d", "lattice_lengths_A": [4.886, 4.886, 7.298], "face": "(001)", "cells_in_the_ending": 1, "outer_planes_before_relaxing": "O, Si at 0.9 Å, O₂ at 1.8 Å, Si at 2.7 Å (the cut goes through a plane of O₂, and leaves it partly filled, with O)", "on_the_relaxed_bare_face": "each element's outermost atom lies at a depth of 0.0 Å for O and 1.1 Å for Si", "hse06_gap_eV": 7.83, "r2scan_rvv10_gap_without_spin_orbit_coupling_eV": 6.53, "spin_orbit_coupling_included": false, "bare_ionisation_energy_eV": 9.81, "bare_electron_affinity_eV": 1.98}, "film": {"formula": "Ca3BiN", "space_group": "Pm-3m", "lattice_lengths_A": [4.877, 4.877, 4.877], "face": "(100)", "cells_in_the_ending": 2, "outer_planes_before_relaxing": "Ca₂N, Ca₂Bi₂ at 2.4 Å", "on_the_relaxed_bare_face": "each element's outermost atom lies at a depth of 0.0 Å for Ca, 0.1 Å for N and 2.2 Å for Bi", "note": "The lattice lengths are the unstrained crystal's, and the bare levels the strained film's.", "hse06_gap_eV": 0.6, "r2scan_rvv10_gap_without_spin_orbit_coupling_eV": 0.7, "spin_orbit_coupling_included": true, "bare_ionisation_energy_eV": 2.1, "bare_electron_affinity_eV": 1.5}, "fit": "2 cells of Ca₃BiN(100) on 2 of SiO₂(001), with [001] along [100], in 47.7 Å² and 110 atoms; the film is strained by +0.2% and +0.2% in the plane and +0.1% along its normal", "values": {"valence_offset_eV": 6.05, "conduction_offset_eV": -1.17, "work_of_separation_J_per_m2": 2.1, "shortest_distance_across_A": 1.67, "interface_dipole_eV": -1.66, "alignment": "straddling (type I), with the lower conduction edge in Ca₃BiN and the higher valence edge in Ca₃BiN"}, "standard_errors": {}, "definitions": {"valence_offset_eV": "The film's valence edge less the substrate's.", "conduction_offset_eV": "The film's conduction edge less the substrate's.", "work_of_separation_J_per_m2": "The energy to part the interface into two relaxed slabs, with the film still strained.", "shortest_distance_across_A": "The shortest distance between an atom of the substrate and one of the film.", "interface_dipole_eV": "How far joining raises the film's levels against the substrate's, from where a common vacuum level puts them."}, "search": ["the learned potential PET-MAD, with D3's dispersion, relaxed 32 placings of 2 pairs of endings, and has a work of separation of 2.29 J/m² for this one", "SiO₂ ends, before relaxing and in one cell of its face, in O, Si at 0.9 Å, O₂ at 1.8 Å, Si at 2.7 Å (the cut goes through a plane of O₂, and leaves it partly filled, with O)", "Ca₃BiN(100) is made neutral by a partly filled outer plane, and ends, before relaxing and in 2 cells of its face, in Ca₂N, Ca₂Bi₂ at 2.4 Å"], "other_endings": ["in the same DFT with Ca₃BiN ending in CaBi, Ca₄N₂ at 2.4 Å, which ranks 0.81 J/m² behind: valence offset +6.51 eV, conduction offset −0.71 eV, dipole +0.33 eV and work of separation 1.42 J/m², with a bare ionisation energy of 3.63 eV for Ca₃BiN and Ca–O nearest across (its joined cell's furthest atom, of O, moved 1.67 Å; less sure, for a rearranged joined cell and a rearranged bare slab)"], "bonding": "shortest distance across 1.67 Å (N–Si, the film's atom first); contacts within 1.17 times their covalent radii and 0.7 Å of both atoms' shortest: N–Si 2.1 per nm² at 1.67 Å, Ca–O 6.3 per nm² at 2.28–2.33 Å", "structure": {"cell_A": [[4.886, 0.0, 0.0], [0.0, 9.771, 0.0], [0.0, 0.0, 56.0]], "symbols": "O Si O O Si O O Si O O Si O O Si O O Si O O Si O O Si O O Si O O Si O O Si O O Si O O Si O O Si O O Si O O Si O O Si O O Si O O Si O O Si O Ca Ca N Ca Bi Ca Bi Ca Ca N Ca Ca N Ca Bi Ca Bi Ca Ca N Ca Ca N Ca Bi Ca Bi Ca Ca N Ca Ca N Ca Bi Ca Bi Ca Ca N Ca Ca N Ca Bi Ca Bi Ca Ca N", "substrate_atoms": 60, "positions_from_the_learned_potential_A": [[2.18, 3.16, 6.73], [2.69, 4.27, 7.62], [4.2, 4.53, 8.03], [1.79, 0.42, 8.48], [0.33, 0.2, 9.16], [4.63, 1.56, 9.77], [0.55, 4.0, 10.33], [0.06, 2.61, 10.97], [1.2, 1.95, 11.9], [3.63, 2.93, 11.83], [2.44, 2.44, 12.8], [1.92, 3.66, 13.71], [2.97, 1.22, 13.71], [2.44, 4.89, 14.62], [3.66, 4.36, 15.54], [1.22, 0.53, 15.54], [0.0, 0.0, 16.45], [4.36, 1.22, 17.36], [0.53, 3.66, 17.36], [0.0, 2.44, 18.27], [1.2, 1.87, 19.19], [3.64, 3.06, 19.07], [2.43, 2.54, 19.97], [1.86, 3.85, 20.71], [3.06, 1.45, 20.98], [2.48, 4.77, 21.86], [3.99, 4.4, 22.28], [1.2, 0.87, 22.71], [4.86, 0.95, 23.76], [4.59, 2.55, 23.98], [2.18, 8.05, 6.73], [2.69, 9.16, 7.62], [4.2, 9.41, 8.03], [1.79, 5.3, 8.48], [0.33, 5.08, 9.16], [4.63, 6.45, 9.77], [0.55, 8.88, 10.33], [0.06, 7.49, 10.97], [1.2, 6.84, 11.9], [3.63, 7.82, 11.83], [2.44, 7.33, 12.8], [1.92, 8.55, 13.71], [2.97, 6.11, 13.71], [2.44, 9.77, 14.62], [3.66, 9.24, 15.54], [1.22, 5.41, 15.54], [0.0, 4.89, 16.45], [4.36, 6.11, 17.36], [0.53, 8.55, 17.36], [0.0, 7.33, 18.27], [1.23, 6.92, 19.25], [3.7, 7.72, 19.33], [2.39, 7.43, 20.23], [2.07, 8.77, 21.1], [2.52, 6.32, 21.43], [2.49, 0.3, 21.95], [3.65, 0.04, 23.06], [1.56, 4.43, 23.19], [4.84, 4.16, 23.66], [0.21, 0.13, 25.1], [4.73, 2.48, 49.19], [2.29, 9.61, 49.27], [4.73, 0.38, 49.21], [4.73, 0.05, 46.91], [2.29, 2.85, 47.03], [4.73, 5.4, 46.77], [2.29, 7.61, 46.73], [4.73, 2.76, 44.52], [2.29, 0.34, 44.46], [4.73, 0.35, 44.41], [4.73, 7.69, 44.36], [2.29, 5.22, 44.43], [4.73, 5.21, 44.47], [4.73, 0.34, 42.01], [2.29, 2.78, 42.01], [4.73, 5.22, 42.01], [2.29, 7.67, 42.01], [4.73, 2.78, 39.57], [2.29, 0.34, 39.57], [4.73, 0.34, 39.57], [4.73, 7.67, 39.57], [2.29, 5.22, 39.57], [4.73, 5.22, 39.57], [4.73, 0.34, 37.13], [2.29, 2.78, 37.13], [4.73, 5.22, 37.13], [2.29, 7.67, 37.13], [4.73, 2.78, 34.69], [2.29, 0.34, 34.69], [4.73, 0.34, 34.69], [4.73, 7.67, 34.69], [2.29, 5.22, 34.69], [4.73, 5.22, 34.69], [4.73, 0.34, 32.25], [2.29, 2.78, 32.25], [4.73, 5.22, 32.25], [2.29, 7.67, 32.25], [4.73, 2.77, 29.89], [2.3, 0.33, 29.77], [4.74, 0.32, 29.8], [4.73, 7.68, 29.73], [2.28, 5.23, 29.85], [4.73, 5.24, 29.86], [4.78, 0.58, 27.28], [2.28, 2.78, 27.6], [4.7, 5.04, 27.48], [2.27, 7.61, 27.28], [4.61, 7.69, 24.92], [2.27, 4.93, 25.32], [4.59, 5.22, 24.93]], "relaxed_positions_A": [[2.18, 3.16, 6.73], [2.69, 4.27, 7.62], [4.2, 4.53, 8.03], [1.79, 0.42, 8.48], [0.33, 0.2, 9.16], [4.63, 1.56, 9.77], [0.55, 4.0, 10.33], [0.06, 2.61, 10.97], [1.2, 1.95, 11.9], [3.63, 2.93, 11.83], [2.44, 2.44, 12.8], [1.92, 3.66, 13.71], [2.97, 1.22, 13.71], [2.44, 4.89, 14.62], [3.66, 4.36, 15.54], [1.22, 0.53, 15.54], [0.0, 0.0, 16.45], [4.36, 1.22, 17.36], [0.53, 3.66, 17.36], [0.0, 2.44, 18.27], [1.21, 1.88, 19.17], [3.63, 3.05, 19.06], [2.42, 2.55, 19.99], [1.86, 3.88, 20.69], [3.03, 1.47, 20.99], [2.48, 4.77, 21.87], [3.99, 4.39, 22.26], [1.13, 0.84, 22.68], [4.82, 0.94, 23.78], [4.59, 2.55, 23.95], [2.18, 8.05, 6.73], [2.69, 9.16, 7.62], [4.2, 9.41, 8.03], [1.79, 5.3, 8.48], [0.33, 5.08, 9.16], [4.63, 6.45, 9.77], [0.55, 8.88, 10.33], [0.06, 7.49, 10.97], [1.2, 6.84, 11.9], [3.63, 7.82, 11.83], [2.44, 7.33, 12.8], [1.92, 8.55, 13.71], [2.97, 6.11, 13.71], [2.44, 9.77, 14.62], [3.66, 9.24, 15.54], [1.22, 5.41, 15.54], [0.0, 4.89, 16.45], [4.36, 6.11, 17.36], [0.53, 8.55, 17.36], [0.0, 7.33, 18.27], [1.24, 6.92, 19.23], [3.7, 7.73, 19.3], [2.4, 7.44, 20.23], [2.08, 8.79, 21.06], [2.53, 6.32, 21.4], [2.45, 0.31, 21.96], [3.6, 0.05, 23.07], [1.55, 4.45, 23.18], [4.83, 4.16, 23.66], [0.18, 0.12, 25.12], [4.74, 2.46, 49.23], [2.29, 9.59, 49.3], [4.74, 0.36, 49.24], [4.74, 0.03, 46.94], [2.29, 2.83, 47.06], [4.74, 5.38, 46.8], [2.29, 7.59, 46.76], [4.74, 2.74, 44.55], [2.3, 0.32, 44.5], [4.74, 0.33, 44.44], [4.74, 7.67, 44.4], [2.3, 5.2, 44.46], [4.74, 5.19, 44.5], [4.74, 0.32, 42.05], [2.3, 2.76, 42.05], [4.74, 5.2, 42.05], [2.3, 7.65, 42.05], [4.74, 2.76, 39.61], [2.3, 0.32, 39.61], [4.74, 0.32, 39.61], [4.74, 7.65, 39.61], [2.3, 5.2, 39.61], [4.74, 5.2, 39.61], [4.74, 0.32, 37.16], [2.3, 2.76, 37.16], [4.74, 5.2, 37.16], [2.3, 7.65, 37.16], [4.74, 2.76, 34.72], [2.3, 0.32, 34.72], [4.74, 0.32, 34.72], [4.74, 7.65, 34.72], [2.3, 5.2, 34.72], [4.74, 5.2, 34.72], [4.74, 0.32, 32.28], [2.3, 2.76, 32.28], [4.74, 5.2, 32.28], [2.3, 7.65, 32.28], [4.74, 2.75, 29.93], [2.3, 0.32, 29.81], [4.74, 0.31, 29.8], [4.74, 7.66, 29.78], [2.29, 5.2, 29.89], [4.73, 5.22, 29.87], [4.79, 0.58, 27.34], [2.3, 2.76, 27.61], [4.71, 5.02, 27.54], [2.26, 7.57, 27.3], [4.64, 7.66, 25.07], [2.26, 4.92, 25.35], [4.58, 5.21, 24.93]], "largest_force_eV_per_A": 0.076}, "notes_on_the_results": {"warnings": ["SiO₂'s bare levels, and so the dipole, are those of its partly filled plane, and may be far from a real surface's. So may the line-up, where the crystals hardly bond.", "Ca₃BiN's bare levels, and so the dipole, are those of its partly filled plane, and may be far from a real surface's. So may the line-up, where the crystals hardly bond.", "The joined cell has rearranged, moving an atom of O in SiO₂ by 1.6 Å, and another search could end elsewhere.", "Alone, the slab of SiO₂ has rearranged, moving an atom of O by 2.5 Å. Its bare levels are that slab's, and the work is measured against it.", "The comparison with measurements had no search of the whole zone, and took every spin–orbit shift from r²SCAN, so it doesn't test how the edges of Ca₃BiN are found here."]}, "run_times": ["structure search with the learned potential PET-MAD and D3 (110 atoms): 343 s on 16 vCPUs (AMD EPYC).", "r²SCAN+rVV10 potentials and edges of a bulk crystal in our DFT code, 2 runs (5 to 6 atoms): 5 to 6 s each on 16 vCPUs (AMD EPYC).", "HSE06 band edges of a bulk crystal in our DFT code, 2 runs (5 to 6 atoms): 7 to 8 s each on 16 vCPUs (AMD EPYC).", "r²SCAN+rVV10 relaxation of a slab in our DFT code, 5 runs (50 to 110 atoms): 50 to 290 s each on 16 vCPUs (AMD EPYC).", "r²SCAN+rVV10 single point of a slab in our DFT code, 5 runs (50 to 110 atoms): 12 to 81 s each on 16 vCPUs (AMD EPYC, Intel Xeon).", "HSE06 band edges of SiO₂, at listed points and over the zone, in our DFT code (6 atoms): 9 s on 16 vCPUs (AMD EPYC).", "HSE06 band edges of Ca₃BiN, at listed points and over the zone, in our DFT code (5 atoms): 8 s on 16 vCPUs (AMD EPYC).", "HSE06 band edges of Ca₃BiN over the zone, without and with spin–orbit coupling, each started from r²SCAN, in our DFT code (5 atoms): 58 s on 16 vCPUs (Intel Xeon)."]}